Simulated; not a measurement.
{"formula": "VPd3", "space_group": "I4/mmm", "property": "plasma frequency and Fermi velocity", "method": {"name": "r²SCAN", "program": "The DFT code and BoltzTraP2 26.3.1", "known_error": "In our tests on 28 metals, its plasma frequencies missed the measured ones by 13% in the median and were mostly too high, most of all in the magnets Fe and FeSn, at 1.7 and 2.6 times the measured."}, "notes": ["BoltzTraP2 interpolated the bands from 2621 irreducible k-points. The sums over the Fermi surface are at 300 K, without spin–orbit coupling, averaged over magnetic domains. The plasma frequency is Drude's, unscreened. All electrons are taken to have one mean free path λ, which isn't calculated. Correlations that make electrons heavier are left out.", "These are the figures of the magnetic order that is given, and can change much with that order.", "The remaining notes are on the crystal's structure and ground state.", "A crystal with this formula and space group has been made, but this one began from another, predicted structure, and needn't have the same arrangement of atoms.", "r²SCAN can give a metal moments that are too large, or that the real one lacks, and can choose the wrong order."], "values": {"plasma_frequency_eV": 3.25, "rms_fermi_velocity_1e5_m_per_s": 2.4, "resistivity_times_mean_free_path_1e-16_ohm_m2": 13.1, "lowest_plasma_frequency_eV": 2.37, "highest_plasma_frequency_eV": 3.61, "resistivity_times_mean_free_path_along_best_axis_1e-16_ohm_m2": 10.8, "resistivity_times_mean_free_path_along_worst_axis_1e-16_ohm_m2": 22.5}, "structure": {"cell": {"a": 3.87, "c": 15.568}, "sites": [["V", "4e", 0, 0, 0.1279], ["Pd", "4c", 0, 0.5, 0], ["Pd", "4d", 0, 0.5, 0.25], ["Pd", "4e", 0, 0, 0.3764]], "relaxed_in": "r²SCAN", "starting_structure": "a guess, made by putting other elements into another crystal's structure, and relaxing or resizing it with learned potentials"}, "ground_state": {"method": "r²SCAN", "program": "dft", "energy_above_hull_meV_per_atom": 0, "magnetic_order": "antiferromagnetic"}, "notes_on_the_results": {"notes": ["The plasma frequency is 3.61 eV in the ab plane and 2.37 along c, with a root mean square of 3.25. On their own k-mesh, these sums have 1.02 states per eV and atom at the Fermi level.", "The resistivity times λ is 10.8 × 10⁻¹⁶ Ω m² in the ab plane and 22.5 along c, with a harmonic mean of 13.1."]}, "run_times": {"this_property": ["r²SCAN single point with band energies, 26 runs (16 atoms, 400 k-points, spin-polarised): from 34 s (bands at 62 k-points) to 3.1 min (bands at 262 k-points) on 16 vCPUs, summing to 44 min.", "BoltzTraP2, band interpolation and Boltzmann transport, 5 runs (16 atoms, 30 bands): from 7 s (62 irreducible k-points) to 44 s (2,621 irreducible k-points) on 4 vCPUs (Intel Xeon), summing to 85 s.", "Together these used 12 vCPU-hours."]}}